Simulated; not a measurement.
{"formula": "Cs2LiCuH4", "space_group": "Fddd", "property": "lattice thermal conductivity", "of": {"temperature_K": 300}, "method": {"name": "harmonic phonons by finite displacements in r²SCAN", "program": "Our DFT code for the forces and phonopy 4.13 for the interpolation, with our own scripts for the force constants and sums", "known_error": "In our tests of r²SCAN, 11 of 136 crystals with a measured structure had an imaginary mode, and in 7 crystals whose lowest mode was at 20i to 73i cm⁻¹, VASP's lay within 9 cm⁻¹ of it."}, "notes": ["The remaining notes are on the crystal's structure and ground state.", "The gap in r²SCAN is typically 20 to 30% too narrow, by our tests."], "structure": {"origin_choice": 2, "cell": {"a": 4.782, "b": 12.098, "c": 21.98}, "sites": [["Cs", "16g", 0.125, 0.125, 0.298], ["Li", "8a", 0.125, 0.125, 0.125], ["Cu", "8b", 0.125, 0.125, 0.625], ["H", "32h", 0.0912, 0.2965, 0.8348]], "relaxed_in": "r²SCAN", "starting_structure": "a guess, made by putting other elements into another crystal's structure, and relaxing or resizing it with learned potentials"}, "values": {"conductivity_W_per_m_K": null}, "ground_state": {"method": "r²SCAN", "program": "our DFT code", "energy_above_hull_meV_per_atom": 0, "magnetic_order": "none"}, "notes_on_the_results": {"notes": ["No conductivity was calculated, since the Boltzmann equation needs every phonon to be real.", "There are imaginary modes at 2 of the 5 wavevectors that were calculated. The lowest calculated mode is 21i cm⁻¹ at Γ. It has 70% of its kinetic energy on Cs and 25% on Cu, and moves the atoms mostly along a. H moves furthest. So the crystal would probably distort at 0 K, unless zero-point motion prevents it. Heat can make such a structure stable, which harmonic phonons can't show."]}, "run_times": {"this_property": ["Our DFT code, r²SCAN single point (16 atoms, 120 k-points): 25 s on 4 vCPUs (Intel Xeon).", "Our DFT code, r²SCAN single point, 59 runs: from 10 s (16 atoms, 120 k-points) to 47 s (32 atoms, 60 k-points) on 16 vCPUs (Intel Xeon), summing to 30 min.", "Our DFT code, r²SCAN DFPT permittivity and Born charges with their ground state (16 atoms, 48 k-points, further k-points of its own for the field's response): 19 s on 16 vCPUs (Intel Xeon).", "phonopy, phonon spectrum and thermal properties from given force constants (16 atoms): 6 s on 4 vCPUs (AMD EPYC).", "phonopy, phonon density of states from given force constants (16 atoms): 3 s on 4 vCPUs (AMD EPYC).", "Together these used 8.1 vCPU-hours."]}}